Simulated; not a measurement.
{"material": "amorphous Sb₁₀Si₆S₈₄", "family": "chalcogenide glasses", "design": {"Ge": 0, "As": 0, "Sb": 10, "Si": 6, "Ga": 0, "chalcogens": {"S": 100}}, "nominal_atomic_percent": {"Sb": 10, "Si": 6, "S": 84.0}, "method": "One small cell of this glass. Two learned potentials were used, both NEPs fitted to r²SCAN-D3. The second is the first, fitted further with 1,739 structures of Sb with S, Se or Te. The second quenched this cell from the melt, at the density of its own larger glasses. The first's quench, which is also among the runs, only gave the glass's own record its density. r²SCAN-D3 in the DFT code relaxed the atoms without spin, with the volume held, and HSE06 was run on the result. A gap lies between a cell's highest filled and lowest empty levels at Γ. The gap without tail states leaves about four orbitals per hundred atoms out of each band. The formation energy is from the elements' crystals, with no correction. The quench is many orders of magnitude faster than any real melt's, and the glass has no hydrogen or pores, so a deposited film may be denser or lighter. This composition may crystallise or unmix when it is really melted. The potentials' structures are approximate, which can leave the gaps a little too narrow, and the second's haven't been compared with measurements. No glass with Sb and without Ge was compared with measurements.", "check_against_measurements": "None of these values has been checked against measurements.", "atoms_in_the_cell": {"S": 66, "Sb": 8, "Si": 4}, "shows_crystalline_order": false, "formation_energy_ev_per_atom": -0.082, "r2scan_gap_ev": null, "r2scan_gap_without_tail_states_ev": 2.035, "hse06_gap_ev": null, "hse06_gap_without_tail_states_ev": 2.631, "relaxation": {"converged": true, "largest_force_left_ev_per_angstrom": 0.039}, "structure_from_the_learned_potential": {"cubic_cell_side_angstrom": 13.04, "positions_angstrom": {"S": [[3.317, 6.022, 4.965], [6.449, 6.687, 4.721], [10.973, 4.164, 4.515], [3.226, 10.274, 6.242], [11.966, 1.162, 3.464], [10.696, 5.105, 1.317], [8.888, 2.15, 11.488], [5.956, 3.902, 3.085], [9.014, 0.868, 4.967], [3.219, 2.977, 1.599], [1.456, 11.384, 6.21], [6.97, 5.687, 3.026], [12.027, 2.356, 8.566], [2.604, 11.725, 2.011], [3.585, 3.248, 10.197], [4.996, 7.496, 9.626], [3.196, 10.452, 9.669], [11.333, 0.196, 12.963], [6.127, 10.7, 8.006], [0.241, 10.726, 7.676], [0.364, 10.485, 11.492], [7.354, 6.814, 12.408], [10.828, 12.983, 4.7], [12.838, 10.117, 2.511], [8.934, 10.254, 2.58], [8.453, 6.835, 7.727], [1.898, 10.006, 2.8], [4.933, 4.0, 1.259], [4.204, 6.508, 8.014], [11.831, 7.666, 9.244], [5.616, 9.158, 1.297], [11.678, 7.682, 4.443], [2.22, 8.647, 12.643], [4.345, 6.506, 11.306], [6.832, 1.249, 9.402], [9.127, 3.41, 7.467], [2.751, 0.365, 11.654], [2.369, 7.05, 11.537], [1.854, 4.248, 2.47], [6.845, 12.161, 6.691], [9.175, 8.729, 1.219], [7.948, 0.83, 3.232], [12.546, 2.784, 4.514], [7.296, 10.245, 11.671], [1.555, 6.822, 5.524], [12.141, 2.609, 10.614], [10.642, 12.53, 9.801], [8.765, 9.305, 4.404], [10.67, 9.25, 5.211], [6.09, 12.84, 0.922], [2.517, 0.099, 3.537], [9.342, 6.838, 11.766], [9.909, 3.949, 2.79], [2.279, 2.302, 11.416], [3.743, 0.275, 7.787], [0.88, 5.219, 0.958], [4.35, 0.666, 4.186], [12.297, 8.19, 2.502], [10.585, 9.175, 8.689], [0.836, 5.274, 8.799], [8.683, 8.455, 8.943], [12.287, 4.046, 0.504], [5.911, 2.567, 6.518], [4.623, 7.542, 4.421], [0.782, 1.686, 7.94], [9.335, 5.024, 10.809]], "Sb": [[10.327, 5.395, 8.502], [6.969, 3.573, 8.529], [5.162, 10.961, 12.694], [6.094, 12.148, 3.263], [11.05, 11.111, 11.778], [1.301, 12.038, 9.815], [1.814, 7.378, 7.974], [2.426, 3.624, 7.979]], "Si": [[7.333, 8.795, 0.151], [5.804, 0.76, 7.61], [10.63, 1.162, 11.169], [4.092, 11.237, 7.941]]}}, "structure_relaxed_by_dft": {"cubic_cell_side_angstrom": 13.04, "positions_angstrom": {"S": [[2.393, 5.582, 5.076], [5.322, 6.828, 4.23], [11.26, 4.938, 4.623], [3.159, 10.104, 5.944], [11.585, 1.607, 4.109], [10.344, 4.843, 1.364], [8.914, 1.642, 11.989], [5.882, 4.115, 2.283], [8.369, 1.698, 4.917], [2.618, 3.496, 2.119], [1.411, 11.251, 6.048], [6.083, 6.159, 2.432], [12.314, 1.917, 8.53], [1.769, 12.997, 2.304], [3.906, 2.485, 10.247], [5.162, 7.257, 9.61], [3.491, 10.402, 9.425], [11.523, 12.788, 12.881], [6.297, 10.725, 7.411], [0.328, 10.684, 7.628], [0.438, 10.066, 11.067], [7.757, 6.937, 12.211], [10.162, 0.801, 5.408], [13.014, 10.184, 2.021], [9.251, 10.763, 2.165], [8.701, 6.239, 7.583], [1.94, 10.992, 1.917], [4.343, 3.724, 0.989], [4.228, 6.456, 7.943], [11.819, 7.295, 9.252], [5.964, 9.186, 1.114], [11.925, 8.854, 5.043], [2.751, 8.56, 12.785], [4.593, 6.164, 11.225], [6.741, 0.284, 9.709], [9.188, 2.682, 8.369], [2.269, 0.066, 11.77], [2.67, 6.907, 11.774], [1.419, 5.12, 1.744], [6.989, 12.453, 6.422], [9.534, 8.884, 1.28], [7.859, 1.058, 3.031], [12.534, 3.162, 4.929], [7.806, 10.467, 11.664], [0.998, 6.534, 6.199], [12.045, 2.38, 10.543], [10.614, 12.343, 9.69], [9.05, 10.345, 4.145], [10.958, 10.608, 4.945], [5.713, 12.961, 0.794], [2.658, 0.369, 4.136], [9.698, 6.975, 11.414], [9.858, 4.361, 3.315], [2.259, 2.011, 11.403], [3.903, 0.156, 7.382], [0.282, 4.635, 0.099], [4.491, 1.203, 3.789], [12.829, 8.514, 3.09], [10.75, 8.745, 8.327], [1.266, 4.785, 9.422], [8.799, 8.079, 8.433], [11.763, 3.465, 0.729], [5.89, 2.824, 7.526], [3.315, 7.1, 3.947], [1.172, 1.32, 8.239], [9.996, 5.007, 11.02]], "Sb": [[10.549, 4.797, 8.54], [7.489, 2.618, 10.11], [5.472, 10.969, 12.479], [6.042, 12.393, 3.186], [11.141, 10.779, 11.515], [1.438, 11.758, 9.691], [1.822, 7.017, 8.546], [2.862, 3.377, 8.179]], "Si": [[7.765, 8.92, 0.064], [5.935, 0.783, 7.807], [10.666, 0.799, 11.221], [4.19, 11.114, 7.534]]}}, "notes_on_the_results": {"why_null": "Values of r2scan_gap_ev and hse06_gap_ev that aren't known to be sound are left out."}, "run_times": ["the first learned potential's quench at 0.5 K/ps in LAMMPS, 4 melts to a run, 4 runs (400 atoms): 4,806 to 5,926 s each on 4 vCPUs (AMD EPYC).", "the second learned potential's quench at 0.5 K/ps in LAMMPS, 16 melts to a run: 6,597 s on 16 vCPUs (AMD EPYC).", "the second learned potential's quench of small cells in LAMMPS, 6 cells to a run: 125 s on 8 vCPUs (Intel Xeon).", "r²SCAN-D3 relaxation of the atoms in the DFT code, 6 cells to a run: 277 s on 16 vCPUs (AMD EPYC).", "HSE06 single point, 6 cells to a run: 235 s on 16 vCPUs (Intel Xeon).", "r²SCAN-D3 single point, 6 cells to a run: 40 s on 16 vCPUs (Intel Xeon)."]}